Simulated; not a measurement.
{"material": "I-4 Ni₃P(110) on P2₁3 FeSi(110)", "family": "metals on semiconductors and insulators", "design": {"substrate": "FeSi", "film": "Ni3P", "fit": 1}, "method": "One abrupt interface between two stoichiometric slabs in vacuum, at 0 K, with the film strained to the substrate. Indices are on the axes of each space group's standard setting. Each crystal was relaxed beforehand in r²SCAN+rVV10 in VASP. The learned potential PET-MAD ranked its faces and endings, and with D3 chose the arrangement, and but for magnetic metals and some other magnets set the film's thinning and inner displacements and each slab's far face, which DFT holds as they are. r²SCAN+rVV10 in our DFT code (PAW, 480 eV, dipole correction) relaxed up to 6 Å on each side of the interface, and the same atoms of each slab alone, for up to three pairs of endings. The values are those of the pair with the highest work of separation less the cost of its two cuts, which is the potential's less what the bare slabs gain in DFT. Band edges are those of the unstrained bulk crystals in HSE06, plus any spin–orbit shift from r²SCAN in VASP, lined up by the atoms' potentials in each slab's middle, and followed to the interface along any field there.", "check_against_measurements": {"summary": "The barriers were compared with published measurements on 249 pairs, whatever face was measured and with a pair's two barriers related by its measured gap, and were 0.45 eV off for electrons and 0.53 for holes (root mean square), with the largest misses on wide gaps. Their differences between two substrates under one metal beat predicting none, though for electrons only narrowly without the gaps of over 5 eV, but those between two metals on one substrate didn't: they were 0.44 eV off against 0.38, though 70% of those measured at 0.2 eV or more had the right sign. The works were compared with those of 62 pairs, mostly from liquid drops on ceramics or glass and then raised by 28% (the median by which the solid metals' calculated surface energies exceed their liquids' measured surface tensions), and were 0.76 J/m² too high on average, most of all on nitrides, SiC and diamond, and their differences were worse than predicting none (1.04 against 0.54 J/m²). The dipole is unchecked. Where two metals' barriers were calculated to differ by 0.65 eV or more, the measured difference was typically a third of that, so a ranking of metals is the calculation's, and may not hold in real contacts. The 25 electron barriers that were calculated at 0.6 eV or less, with 1.5 eV or more for holes, were 0.5 eV too low on average. About a fifth of the library was added after this comparison: most of its magnets, ordered alloys and semimetals, every crystal of over 24 atoms, and those with Pr, Nd or a noble gas. Eleven electron barriers with those metals, seven of them Cr's, were then 0.77 eV off, or 0.43 without Cr on BN, which was 2.2 eV too low. Three more were stopped unfinished.", "properties": {"electron barrier": {"bar": "missed, with an error in a change of substrate of 0.63 eV, against a bar of 0.40 and 1.31 for predicting no change", "least_change_taken_as_resolved": "0.65 eV"}, "hole barrier": {"bar": "missed, with an error in a change of substrate of 0.80 eV, against a bar of 0.40 and 1.71 for predicting no change", "least_change_taken_as_resolved": "0.8 eV"}}, "failed": {"a barrier's change between two metals on one substrate": "an error of 0.44 eV, against a bar of 0.40 and 0.38 for predicting no change", "work of separation": "an error in a change of 1.04 J/m², against a bar of 0.45 and 0.54 for predicting no change"}}, "known_limit": "Against measurements of liquid metals on crystals with a gap, this method's works of separation did worse than predicting no change. They are those of ideal, clean faces, and can be many times the measured ones, above all on diamond, SiC and nitrides.", "warnings": ["FeSi is taken to have no magnetic order, and so has no spin here, whether or not r²SCAN would give it a moment.", "Nothing tests how far the two crystals would react in time, or whether this interface could be grown. Other faces, endings or oxygen contents can give very different values."], "caution": "Some of these results are doubtful; see the notes after them.", "substrate": {"formula": "FeSi", "space_group": "P2_13", "lattice_lengths_A": [4.399, 4.399, 4.399], "face": "(110)", "cells_in_the_ending": 1, "outer_planes_before_relaxing": "Si, FeSi at 0.6 Å, Fe₂ at 1.3 Å, FeSi at 2.1 Å", "on_the_relaxed_bare_face": "each element's outermost atom lies at a depth of 0.0 Å for Si and 0.6 Å for Fe", "hse06_gap_eV": 1.46, "r2scan_rvv10_gap_without_spin_orbit_coupling_eV": 0.33, "spin_orbit_coupling_included": false, "bare_ionisation_energy_eV": 5.95, "bare_electron_affinity_eV": 4.5}, "film": {"formula": "Ni3P", "space_group": "I-4", "lattice_lengths_A": [8.844, 8.844, 4.317], "face": "(110)", "cells_in_the_ending": 1, "outer_planes_before_relaxing": "Ni₂, NiP at 0.4 Å, P at 1.0 Å, Ni at 1.3 Å", "on_the_relaxed_bare_face": "each element's outermost atom lies at a depth of 0.0 Å for Ni and 0.2 Å for P", "note": "The lattice lengths are the unstrained crystal's, and the bare levels the strained film's.", "bare_work_function_eV": 4.89}, "fit": "2 cells of Ni₃P(110) on 2 of FeSi(110), with [001] along [001], in 54.7 Å² and 192 atoms; the film is strained by +1.9% and −0.5% in the plane and −0.5% along its normal", "values": {"electron_barrier_eV": 0.79, "hole_barrier_eV": 0.66, "work_of_separation_J_per_m2": 2.96, "shortest_distance_across_A": 2.2, "interface_dipole_eV": -0.4}, "standard_errors": {}, "definitions": {"electron_barrier_eV": "The substrate's conduction edge less the Fermi level.", "hole_barrier_eV": "The Fermi level less the substrate's valence edge.", "work_of_separation_J_per_m2": "The energy to part the interface into two relaxed slabs, with the film still strained.", "shortest_distance_across_A": "The shortest distance between an atom of the substrate and one of the film.", "interface_dipole_eV": "How far joining raises the film's levels against the substrate's, from where a common vacuum level puts them."}, "search": ["the learned potential PET-MAD, with D3's dispersion, relaxed 32 placings, and has a work of separation of 3.21 J/m² for this one", "FeSi ends, before relaxing and in one cell of its face, in Si, FeSi at 0.6 Å, Fe₂ at 1.3 Å, FeSi at 2.1 Å", "Ni₃P ends, before relaxing and in one cell of its face, in Ni₂, NiP at 0.4 Å, P at 1.0 Å, Ni at 1.3 Å"], "other_endings": [], "bonding": "shortest distance across 2.20 Å (Ni–Si, the film's atom first); contacts within 1.17 times their covalent radii and 0.7 Å of both atoms' shortest: Ni–Si 18.3 per nm² at 2.20–2.73 Å, P–Fe 3.7 per nm² at 2.39–2.42 Å, P–Si 3.7 per nm² at 2.41–2.47 Å, Ni–Fe 18.3 per nm² at 2.49–2.82 Å", "structure": {"cell_A": [[4.399, 0.0, 0.0], [0.0, 12.441, 0.0], [0.0, 0.0, 50.4]], "symbols": "Si Fe Si Fe Fe Fe Si Si Si Fe Si Fe Fe Fe Si Si Si Fe Si Fe Fe Fe Si Si Si Fe Si Fe Fe Fe Si Si Si Fe Si Fe Fe Fe Si Si Si Fe Si Fe Fe Fe Si Si Si Fe Si Fe Fe Fe Si Si Si Fe Si Fe Fe Fe Si Si Si Fe Si Fe Fe Fe Si Si Si Fe Si Fe Fe Fe Si Si Si Fe Si Fe Fe Fe Si Si Si Fe Si Fe Fe Fe Si Si Si Fe Si Fe Fe Fe Si Si Si Fe Si Fe Fe Fe Si Si Si Fe Si Fe Fe Fe Si Si Si Fe Si Fe Fe Fe Si Si Ni Ni P Ni P Ni Ni Ni Ni Ni Ni P Ni P Ni Ni Ni Ni P Ni P Ni Ni Ni Ni Ni Ni P Ni P Ni Ni Ni Ni P Ni P Ni Ni Ni Ni Ni Ni P Ni P Ni Ni Ni Ni P Ni P Ni Ni Ni Ni Ni Ni P Ni P Ni Ni", "substrate_atoms": 128, "positions_from_the_learned_potential_A": [[2.65, 12.31, 6.98], [0.47, 5.55, 7.56], [1.75, 3.68, 7.58], [3.93, 3.19, 8.21], [1.73, 1.53, 8.37], [2.7, 5.34, 9.12], [3.98, 1.02, 8.9], [0.41, 4.69, 9.65], [2.61, 3.08, 10.02], [0.48, 2.4, 10.59], [1.8, 0.59, 10.59], [3.91, 0.01, 11.3], [1.71, 4.66, 11.47], [2.69, 2.25, 12.14], [3.99, 4.09, 12.15], [0.4, 1.56, 12.71], [2.6, 0.0, 13.13], [0.5, 5.52, 13.7], [1.8, 3.68, 13.7], [3.9, 3.11, 14.4], [1.7, 1.56, 14.55], [2.7, 5.37, 15.25], [4.0, 0.99, 15.25], [0.4, 4.67, 15.82], [2.6, 3.11, 16.24], [0.5, 2.41, 16.81], [1.8, 0.57, 16.81], [3.9, 0.0, 17.51], [1.7, 4.67, 17.66], [2.7, 2.26, 18.36], [4.0, 4.1, 18.36], [0.4, 1.56, 18.93], [2.6, 0.0, 19.35], [0.5, 5.52, 19.92], [1.8, 3.68, 19.92], [3.9, 3.11, 20.62], [1.7, 1.56, 20.77], [2.7, 5.37, 21.47], [4.0, 0.99, 21.47], [0.4, 4.67, 22.04], [2.6, 3.11, 22.46], [0.5, 2.41, 23.03], [1.8, 0.57, 23.03], [3.9, 0.0, 23.73], [1.7, 4.67, 23.88], [2.7, 2.26, 24.58], [4.0, 4.1, 24.58], [0.4, 1.56, 25.15], [2.6, 0.0, 25.57], [0.5, 5.51, 26.13], [1.79, 3.68, 26.14], [3.89, 3.11, 26.85], [1.69, 1.55, 27.0], [2.69, 5.36, 27.69], [3.98, 0.98, 27.69], [0.41, 4.68, 28.26], [2.59, 3.09, 28.7], [0.48, 2.43, 29.25], [1.77, 0.54, 29.3], [3.93, 6.24, 29.88], [1.71, 4.64, 30.13], [2.66, 2.27, 30.88], [3.95, 4.16, 30.71], [0.41, 1.36, 31.26], [2.65, 6.09, 6.98], [0.47, 11.78, 7.56], [1.75, 9.9, 7.58], [3.93, 9.41, 8.21], [1.73, 7.75, 8.37], [2.7, 11.56, 9.12], [3.98, 7.24, 8.9], [0.41, 10.91, 9.65], [2.61, 9.3, 10.02], [0.48, 8.62, 10.59], [1.8, 6.81, 10.59], [3.91, 6.23, 11.3], [1.71, 10.88, 11.47], [2.69, 8.47, 12.14], [3.99, 10.31, 12.15], [0.4, 7.78, 12.71], [2.6, 6.22, 13.13], [0.5, 11.74, 13.7], [1.8, 9.9, 13.7], [3.9, 9.33, 14.4], [1.7, 7.78, 14.55], [2.7, 11.59, 15.25], [4.0, 7.21, 15.25], [0.4, 10.89, 15.82], [2.6, 9.33, 16.24], [0.5, 8.63, 16.81], [1.8, 6.79, 16.81], [3.9, 6.22, 17.51], [1.7, 10.89, 17.66], [2.7, 8.48, 18.36], [4.0, 10.32, 18.36], [0.4, 7.78, 18.93], [2.6, 6.22, 19.35], [0.5, 11.74, 19.92], [1.8, 9.9, 19.92], [3.9, 9.33, 20.62], [1.7, 7.78, 20.77], [2.7, 11.59, 21.47], [4.0, 7.21, 21.47], [0.4, 10.89, 22.04], [2.6, 9.33, 22.46], [0.5, 8.63, 23.03], [1.8, 6.79, 23.03], [3.9, 6.22, 23.73], [1.7, 10.89, 23.88], [2.7, 8.48, 24.58], [4.0, 10.32, 24.58], [0.4, 7.78, 25.15], [2.6, 6.22, 25.57], [0.49, 11.74, 26.13], [1.8, 9.9, 26.12], [3.92, 9.33, 26.81], [1.71, 7.77, 26.98], [2.67, 11.58, 27.66], [4.0, 7.19, 27.67], [0.41, 10.91, 28.25], [2.61, 9.33, 28.62], [0.52, 8.66, 29.16], [1.82, 6.78, 29.3], [3.87, 0.0, 29.85], [1.74, 10.82, 30.08], [2.68, 8.48, 30.7], [4.0, 10.38, 30.72], [0.46, 7.79, 31.21], [1.47, 8.0, 43.42], [2.48, 5.62, 43.35], [3.66, 7.39, 43.25], [1.36, 3.34, 43.14], [3.59, 3.86, 42.83], [0.36, 5.7, 42.37], [0.25, 8.23, 41.37], [2.42, 7.0, 41.29], [2.44, 4.59, 41.0], [0.24, 3.4, 40.88], [0.31, 6.0, 39.97], [3.47, 7.88, 39.65], [1.27, 8.27, 39.09], [3.64, 4.31, 39.11], [2.44, 6.12, 38.77], [1.47, 3.73, 38.71], [3.67, 7.87, 37.4], [0.25, 5.48, 37.38], [1.44, 7.28, 37.03], [3.45, 3.35, 37.03], [1.27, 3.74, 36.46], [2.49, 5.61, 36.08], [2.42, 8.19, 35.28], [0.21, 6.93, 35.17], [0.23, 4.6, 34.8], [2.44, 3.32, 34.71], [2.63, 5.58, 33.61], [1.42, 7.43, 33.44], [3.56, 8.01, 33.05], [1.8, 3.91, 32.36], [0.46, 5.7, 32.29], [3.98, 3.34, 32.86], [3.67, 1.78, 43.42], [0.28, 11.84, 43.35], [1.46, 1.17, 43.25], [3.56, 9.56, 43.14], [1.39, 10.08, 42.83], [2.56, 11.92, 42.37], [2.45, 2.01, 41.37], [0.22, 0.77, 41.29], [0.24, 10.81, 41.0], [2.43, 9.62, 40.88], [2.51, 12.22, 39.97], [1.27, 1.66, 39.65], [3.47, 2.05, 39.09], [1.44, 10.53, 39.11], [0.24, 12.34, 38.77], [3.67, 9.95, 38.71], [1.46, 1.66, 37.41], [2.44, 11.71, 37.39], [3.65, 1.07, 37.04], [1.26, 9.57, 37.04], [3.48, 9.95, 36.48], [0.29, 11.82, 36.13], [0.24, 2.0, 35.27], [2.41, 0.71, 35.23], [2.39, 10.78, 34.8], [0.26, 9.5, 34.74], [0.47, 11.94, 33.68], [3.6, 1.25, 33.49], [1.49, 1.78, 33.11], [3.54, 10.26, 33.03], [2.73, 12.12, 32.15], [1.4, 9.65, 32.5]], "relaxed_positions_A": [[2.65, 12.31, 6.98], [0.47, 5.55, 7.56], [1.75, 3.68, 7.58], [3.93, 3.19, 8.21], [1.73, 1.53, 8.37], [2.7, 5.34, 9.12], [3.98, 1.02, 8.9], [0.41, 4.69, 9.65], [2.61, 3.08, 10.02], [0.48, 2.4, 10.59], [1.8, 0.59, 10.59], [3.91, 0.01, 11.3], [1.71, 4.66, 11.47], [2.69, 2.25, 12.14], [3.99, 4.09, 12.15], [0.4, 1.56, 12.71], [2.6, 0.0, 13.13], [0.5, 5.52, 13.7], [1.8, 3.68, 13.7], [3.9, 3.11, 14.4], [1.7, 1.56, 14.55], [2.7, 5.37, 15.25], [4.0, 0.99, 15.25], [0.4, 4.67, 15.82], [2.6, 3.11, 16.24], [0.5, 2.41, 16.81], [1.8, 0.57, 16.81], [3.9, 0.0, 17.51], [1.7, 4.67, 17.66], [2.7, 2.26, 18.36], [4.0, 4.1, 18.36], [0.4, 1.56, 18.93], [2.6, 0.0, 19.35], [0.5, 5.52, 19.92], [1.8, 3.68, 19.92], [3.9, 3.11, 20.62], [1.7, 1.56, 20.77], [2.7, 5.37, 21.47], [4.0, 0.99, 21.47], [0.4, 4.67, 22.04], [2.6, 3.11, 22.46], [0.5, 2.41, 23.03], [1.8, 0.57, 23.03], [3.9, 0.0, 23.73], [1.7, 4.67, 23.88], [2.7, 2.26, 24.58], [4.0, 4.1, 24.58], [0.4, 1.56, 25.15], [2.6, 0.0, 25.57], [0.49, 5.52, 26.13], [1.79, 3.68, 26.15], [3.89, 3.12, 26.85], [1.7, 1.56, 26.99], [2.69, 5.36, 27.7], [3.99, 0.98, 27.69], [0.41, 4.69, 28.28], [2.59, 3.09, 28.7], [0.48, 2.43, 29.25], [1.76, 0.54, 29.29], [3.91, 6.23, 29.91], [1.71, 4.64, 30.14], [2.67, 2.26, 30.86], [3.95, 4.15, 30.73], [0.41, 1.38, 31.29], [2.65, 6.09, 6.98], [0.47, 11.78, 7.56], [1.75, 9.9, 7.58], [3.93, 9.41, 8.21], [1.73, 7.75, 8.37], [2.7, 11.56, 9.12], [3.98, 7.24, 8.9], [0.41, 10.91, 9.65], [2.61, 9.3, 10.02], [0.48, 8.62, 10.59], [1.8, 6.81, 10.59], [3.91, 6.23, 11.3], [1.71, 10.88, 11.47], [2.69, 8.47, 12.14], [3.99, 10.31, 12.15], [0.4, 7.78, 12.71], [2.6, 6.22, 13.13], [0.5, 11.74, 13.7], [1.8, 9.9, 13.7], [3.9, 9.33, 14.4], [1.7, 7.78, 14.55], [2.7, 11.59, 15.25], [4.0, 7.21, 15.25], [0.4, 10.89, 15.82], [2.6, 9.33, 16.24], [0.5, 8.63, 16.81], [1.8, 6.79, 16.81], [3.9, 6.22, 17.51], [1.7, 10.89, 17.66], [2.7, 8.48, 18.36], [4.0, 10.32, 18.36], [0.4, 7.78, 18.93], [2.6, 6.22, 19.35], [0.5, 11.74, 19.92], [1.8, 9.9, 19.92], [3.9, 9.33, 20.62], [1.7, 7.78, 20.77], [2.7, 11.59, 21.47], [4.0, 7.21, 21.47], [0.4, 10.89, 22.04], [2.6, 9.33, 22.46], [0.5, 8.63, 23.03], [1.8, 6.79, 23.03], [3.9, 6.22, 23.73], [1.7, 10.89, 23.88], [2.7, 8.48, 24.58], [4.0, 10.32, 24.58], [0.4, 7.78, 25.15], [2.6, 6.22, 25.57], [0.5, 11.74, 26.12], [1.8, 9.9, 26.13], [3.91, 9.33, 26.81], [1.71, 7.77, 26.98], [2.68, 11.58, 27.66], [4.01, 7.19, 27.69], [0.41, 10.92, 28.25], [2.62, 9.33, 28.61], [0.51, 8.67, 29.18], [1.8, 6.78, 29.31], [3.87, 0.01, 29.85], [1.76, 10.82, 30.08], [2.68, 8.52, 30.71], [4.02, 10.39, 30.72], [0.49, 7.77, 31.23], [1.47, 8.0, 43.46], [2.48, 5.62, 43.4], [3.65, 7.39, 43.3], [1.36, 3.35, 43.19], [3.58, 3.87, 42.88], [0.36, 5.7, 42.42], [0.25, 8.24, 41.42], [2.42, 7.0, 41.34], [2.44, 4.6, 41.05], [0.23, 3.4, 40.92], [0.31, 6.01, 40.02], [3.47, 7.89, 39.7], [1.27, 8.27, 39.14], [3.64, 4.32, 39.16], [2.44, 6.12, 38.82], [1.47, 3.73, 38.76], [3.67, 7.86, 37.45], [0.24, 5.47, 37.41], [1.45, 7.27, 37.08], [3.44, 3.35, 37.06], [1.28, 3.74, 36.49], [2.49, 5.61, 36.11], [2.43, 8.18, 35.32], [0.2, 6.94, 35.23], [0.25, 4.61, 34.79], [2.45, 3.34, 34.74], [2.62, 5.59, 33.62], [1.41, 7.44, 33.49], [3.57, 7.97, 33.07], [1.8, 3.89, 32.41], [0.45, 5.67, 32.33], [3.97, 3.25, 32.88], [3.66, 1.78, 43.46], [0.28, 11.84, 43.4], [1.45, 1.17, 43.3], [3.56, 9.57, 43.19], [1.38, 10.09, 42.88], [2.55, 11.92, 42.42], [2.45, 2.02, 41.42], [0.22, 0.78, 41.34], [0.24, 10.82, 41.05], [2.43, 9.62, 40.92], [2.51, 12.23, 40.02], [1.27, 1.66, 39.7], [3.47, 2.05, 39.14], [1.44, 10.54, 39.16], [0.24, 12.34, 38.82], [3.67, 9.95, 38.76], [1.45, 1.66, 37.45], [2.44, 11.7, 37.42], [3.65, 1.06, 37.08], [1.26, 9.55, 37.07], [3.49, 9.94, 36.52], [0.28, 11.82, 36.13], [0.23, 2.01, 35.31], [2.39, 0.7, 35.28], [2.36, 10.76, 34.86], [0.24, 9.5, 34.74], [0.51, 11.89, 33.63], [3.61, 1.17, 33.57], [1.53, 1.76, 33.14], [3.46, 10.26, 33.06], [2.8, 12.16, 32.08], [1.32, 9.66, 32.46]], "largest_force_eV_per_A": 0.032}, "notes_on_the_results": {"warnings": ["Alone, the slab of FeSi has states deep in its gap, as a face that isn't fully reconstructed does. Its bare levels, the dipole and the work may therefore be far from a real surface's, and so may the line-up where the crystals hardly bond."]}, "run_times": ["structure search with the learned potential PET-MAD and D3 (192 atoms): 386 s on 16 vCPUs (AMD EPYC).", "r²SCAN+rVV10 potentials and edges of a bulk crystal in our DFT code (8 atoms): 6 s on 16 vCPUs (AMD EPYC).", "HSE06 band edges of a bulk crystal in our DFT code (8 atoms): 10 s on 16 vCPUs (AMD EPYC).", "r²SCAN+rVV10 relaxation of a slab in our DFT code, 3 runs (64 to 192 atoms): 65 to 765 s each on 16 vCPUs (AMD EPYC, Intel Xeon).", "r²SCAN+rVV10 single point of a slab in our DFT code (192 atoms): 490 s on 60 vCPUs (AMD EPYC).", "r²SCAN+rVV10 single point of a slab in our DFT code, 2 runs (64 to 128 atoms): 84 to 317 s each on 16 vCPUs (AMD EPYC)."]}